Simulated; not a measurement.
{"material": "P6₃/mmc WSe₂(0001) on P6₃/mmc MoSe₂(0001)", "family": "junctions of semiconductors and insulators", "design": {"substrate": "MoSe2", "film": "WSe2", "fit": 1}, "method": "One abrupt interface between two stoichiometric slabs in vacuum, at 0 K, with the film strained to the substrate. Indices are on the axes of each space group's standard setting. Each crystal was relaxed beforehand in r²SCAN+rVV10 in VASP. The learned potential PET-MAD ranked its faces and endings, and with D3 chose the arrangement, and but for magnetic metals and some other magnets set the film's thinning and inner displacements and each slab's far face, which DFT holds as they are. r²SCAN+rVV10 in our DFT code (PAW, 480 eV, dipole correction) relaxed up to 6 Å on each side of the interface, and the same atoms of each slab alone, for up to three pairs of endings. The values are those of the pair with the highest work of separation less the cost of its two cuts, which is the potential's less what the bare slabs gain in DFT. Band edges are those of the unstrained bulk crystals in HSE06, plus any spin–orbit shift from r²SCAN in VASP, lined up by the atoms' potentials in each slab's middle, and followed to the interface along any field there.", "check_against_measurements": {"summary": "The valence offsets were compared with published measurements on 103 pairs, whatever face was measured, and the conduction offsets on 40, many of them derived from measured gaps. They were 0.91 and 0.93 eV off (root mean square). Half of the valence offsets were within 0.38 eV, but 19 missed by over 1 eV, and the worst by 3.9 eV. Sorted afterwards, those with a face that is said to be made neutral by a partly filled plane, or with a warning of a field, did no better than predicting no change, and those with a gap of over 6 eV were about 1.2 eV off. The work and the dipole are unchecked. About a fifth of the library was added after this comparison: most of its magnets, ordered alloys and semimetals, every crystal of over 24 atoms, and those with Pr, Nd or a noble gas.", "properties": {"valence offset": {"bar": "missed, with a mean error in a change of 0.92 eV, against a bar of 0.35 and 1.76 for predicting no change", "least_change_taken_as_resolved": "0.95 eV"}, "conduction offset": {"bar": "missed, with a mean error in a change of 0.70 eV, against a bar of 0.35 and 1.42 for predicting no change", "least_change_taken_as_resolved": "0.95 eV"}}}, "warnings": ["Nothing tests how far the two crystals would react in time, or whether this interface could be grown. Other faces, endings or oxygen contents can give very different values."], "caution": "Some of these results are doubtful; see the notes after them.", "substrate": {"formula": "MoSe2", "space_group": "P6_3/mmc", "lattice_lengths_A": [3.31, 3.31, 13.126], "face": "(0001)", "cells_in_the_ending": 1, "outer_planes_before_relaxing": "Se, Mo at 1.7 Å", "on_the_relaxed_bare_face": "each element's outermost atom lies at a depth of 0.0 Å for Se and 1.7 Å for Mo", "hse06_gap_eV": 1.4, "r2scan_rvv10_gap_without_spin_orbit_coupling_eV": 1.0, "spin_orbit_coupling_included": true, "bare_ionisation_energy_eV": 5.4, "bare_electron_affinity_eV": 4.0}, "film": {"formula": "WSe2", "space_group": "P6_3/mmc", "lattice_lengths_A": [3.299, 3.299, 13.083], "face": "(0001)", "cells_in_the_ending": 1, "outer_planes_before_relaxing": "Se, W at 1.7 Å", "on_the_relaxed_bare_face": "each element's outermost atom lies at a depth of 0.0 Å for Se and 1.7 Å for W", "note": "The lattice lengths are the unstrained crystal's, and the bare levels the strained film's.", "hse06_gap_eV": 1.42, "r2scan_rvv10_gap_without_spin_orbit_coupling_eV": 1.12, "spin_orbit_coupling_included": true, "bare_ionisation_energy_eV": 5.13, "bare_electron_affinity_eV": 3.72}, "fit": "1 cell of WSe₂(0001) on 1 of MoSe₂(0001), with [2-1-10] along [11-20], in 9.5 Å² and 24 atoms; the film is strained by +0.3% and +0.3% in the plane and +0.2% along its normal", "values": {"valence_offset_eV": 0.17, "conduction_offset_eV": 0.18, "work_of_separation_J_per_m2": 0.39, "shortest_distance_across_A": 3.75, "interface_dipole_eV": -0.1, "alignment": "staggered (type II), with the lower conduction edge in MoSe₂ and the higher valence edge in WSe₂"}, "standard_errors": {}, "definitions": {"valence_offset_eV": "The film's valence edge less the substrate's.", "conduction_offset_eV": "The film's conduction edge less the substrate's.", "work_of_separation_J_per_m2": "The energy to part the interface into two relaxed slabs, with the film still strained.", "shortest_distance_across_A": "The shortest distance between an atom of the substrate and one of the film.", "interface_dipole_eV": "How far joining raises the film's levels against the substrate's, from where a common vacuum level puts them."}, "search": ["the learned potential PET-MAD, with D3's dispersion, relaxed 32 placings, and has a work of separation of 0.43 J/m² for this one", "MoSe₂ ends, before relaxing and in one cell of its face, in Se, Mo at 1.7 Å", "WSe₂ ends, before relaxing and in one cell of its face, in Se, W at 1.7 Å"], "other_endings": [], "bonding": "shortest distance across 3.75 Å (Se–Se, the film's atom first); contacts within 1.17 times their covalent radii and 0.7 Å of both atoms' shortest: none", "structure": {"cell_A": [[3.31, 0.0, 0.0], [-1.655, 2.867, 0.0], [0.0, 0.0, 64.0]], "symbols": "Se Mo Se Se Mo Se Se Mo Se Se Mo Se Se W Se Se W Se Se W Se Se W Se", "substrate_atoms": 12, "positions_from_the_learned_potential_A": [[1.66, 0.96, 7.33], [0.0, 1.91, 8.99], [1.66, 0.95, 10.64], [0.0, 1.91, 13.92], [1.66, 0.96, 15.58], [0.0, 1.91, 17.24], [1.66, 0.96, 20.49], [0.0, 1.91, 22.15], [1.66, 0.96, 23.8], [0.01, 1.92, 27.09], [1.66, 0.96, 28.75], [0.01, 1.92, 30.4], [1.67, 0.96, 56.67], [0.01, 1.92, 55.01], [1.66, 0.96, 53.35], [0.0, 1.92, 50.03], [1.66, 0.96, 48.37], [0.0, 1.92, 46.71], [1.66, 0.96, 43.48], [0.0, 1.92, 41.82], [1.66, 0.96, 40.15], [0.01, 0.01, 36.95], [0.01, 1.92, 35.3], [0.01, 0.01, 33.64]], "relaxed_positions_A": [[1.66, 0.96, 7.33], [0.0, 1.91, 8.99], [1.66, 0.95, 10.64], [0.0, 1.91, 13.92], [1.66, 0.96, 15.58], [0.0, 1.91, 17.24], [1.66, 0.96, 20.49], [0.0, 1.91, 22.15], [1.66, 0.96, 23.8], [0.0, 1.92, 27.06], [1.66, 0.96, 28.72], [0.0, 1.92, 30.38], [1.66, 0.96, 56.75], [0.01, 1.92, 55.09], [1.66, 0.96, 53.43], [-0.0, 1.92, 50.11], [1.65, 0.96, 48.45], [-0.0, 1.92, 46.79], [1.65, 0.96, 43.56], [-0.0, 1.92, 41.9], [1.65, 0.96, 40.23], [0.01, 0.01, 36.93], [0.01, 1.92, 35.27], [0.01, 0.01, 33.61]], "largest_force_eV_per_A": 0.013}, "notes_on_the_results": {"warnings": ["The joined cell has rearranged, moving an atom of Se in WSe₂ by 1.9 Å, and another search could end elsewhere.", "Alone, the slab of WSe₂ has rearranged, moving an atom of Se by 1.9 Å, much as in the joined cell. Its bare levels are that slab's, and the work is measured against it."]}, "run_times": ["structure search with the learned potential PET-MAD and D3 (24 atoms): 55 s on 16 vCPUs (AMD EPYC).", "r²SCAN+rVV10 potentials and edges of a bulk crystal in our DFT code, 2 runs (6 atoms): 5 to 6 s each on 16 vCPUs (AMD EPYC).", "HSE06 band edges of a bulk crystal in our DFT code, 2 runs (6 atoms): 9 to 15 s each on 16 vCPUs (AMD EPYC).", "r²SCAN+rVV10 relaxation of a slab in our DFT code, 3 runs (12 to 24 atoms): 14 to 39 s each on 16 vCPUs (AMD EPYC, Intel Xeon).", "r²SCAN+rVV10 single point of a slab in our DFT code, 3 runs (12 to 24 atoms): 15 to 34 s each on 16 vCPUs (AMD EPYC)."]}